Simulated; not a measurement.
{"formula": "YSi3N5", "space_group": "P2_12_12_1", "property": "Bader charges", "method": {"name": "r²SCAN, with Bader's analysis of the density", "program": "our DFT code", "known_error": "In our tests on over 100 crystals, our DFT code's and VASP's mean charges of an element differed by 0.01 e in the median, and by about 0.3 e at most, in perchlorates, where our DFT code's match a calculation with all the electrons."}, "notes": ["Sites are numbered by element in the order of the structure's list, and are given only where an element's atoms differ by 0.05 e or more.", "A Bader charge is not an oxidation state: in a salt it's usually smaller, and in an alloy it also counts how the atoms share the space.", "Our own script averages the atoms' charges, and gives any maximum of the density on a bond between two like atoms of a non-metal or metalloid to those atoms.", "The remaining notes are on the crystal's structure and ground state.", "The gap in r²SCAN is typically 20 to 30% too narrow, by our tests."], "structure": {"cell": {"a": 4.715, "b": 7.74, "c": 11.158}, "sites": [["Y", "4a", 0.0034, 0.0536, 0.3201], ["Si", "4a", 0.004, 0.7914, 0.5824], ["Si", "4a", 0.0318, 0.6627, 0.8354], ["Si", "4a", 0.0411, 0.9634, 0.0399], ["N", "4a", 0.0781, 0.8431, 0.9162], ["N", "4a", 0.1812, 0.8819, 0.1693], ["N", "4a", 0.183, 0.7045, 0.6994], ["N", "4a", 0.2048, 0.4782, 0.9002], ["N", "4a", 0.2275, 0.1453, 0.9839]], "relaxed_in": "r²SCAN", "starting_structure": "a guess, made by putting other elements into another crystal's structure, and relaxing or resizing it with learned potentials"}, "values": {"mean_charges_e": {"Y": 2.16, "Si": 3.19, "N": -2.35}, "charges_of_unlike_sites_e": {"N1": -2.31, "N2": -2.3, "N3": -2.31, "N4": -2.41, "N5": -2.4}, "mean_basin_volumes_Å3": {"Y": 14.1, "Si": 3.1, "N": 15.7}}, "ground_state": {"method": "r²SCAN", "program": "our DFT code", "energy_above_hull_meV_per_atom": 31, "magnetic_order": "none"}, "run_times": {"this_property": ["Our DFT code, r²SCAN single point with Bader charges (36 atoms, 96 k-points): 27 s on 16 vCPUs (AMD EPYC)."]}}